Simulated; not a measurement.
{"formula": "Ti2V3Ru", "space_group": "P6_3/mmc", "property": "orbital make-up of the electronic states", "method": {"name": "r²SCAN, with Löwdin's projections of the states", "program": "our DFT code", "known_error": "In our tests on 61 crystals, our DFT code and VASP agreed within 0.05 eV on a centre and 1 point on a share nine times in ten, but another choice of orbitals often changes a share by 10 to 60% of itself, and typically moves a centre by 0.1 eV, or by 0.3 for an early metal's d and 0.7 for a metal's p."}, "notes": ["Our DFT code projects the states on free atoms' orbitals, made orthogonal by Löwdin's method, and our own script averages over energy, so counts and shares are approximate.", "A shell's centre is the mean energy of the middle 80% of its filled states, over all its element's atoms, and its marks are the means around their 10% and 90% points. Its count includes its share of the bonds, so a formally empty shell has one too.", "Energies are from the Fermi level, and states are counted down to −12 eV, or −17 for Ti 3d and V 3d. A shell may have gaps between its marks, so its centre is a mean and needn't be a level. Weight in a distant band can pull a mark far out, and the centre too.", "Densities of states are of both spins, and are converged to about 5%, except beside narrow peaks and in dips. Those at the Fermi level are averaged over about 0.1 eV, so beside a steep edge they take in its tail.", "The rest of the states lies in shells that aren't named, such as most elements' outer s, or in no orbital, as between the atoms. Most metals' empty p shells aren't projected on, so their neighbours' counts and shares take in part of that weight."], "values": {"filled_shells": {"Ti 3d": {"electrons_per_atom": 2.8, "centre_eV": -1.2, "lower_mark_eV": -3.3, "upper_mark_eV": -0.3}, "V 3d": {"electrons_per_atom": 4.0, "centre_eV": -1.52, "lower_mark_eV": -3.6, "upper_mark_eV": -0.4}, "Ru 4d": {"electrons_per_atom": 7.4, "centre_eV": -3.12, "lower_mark_eV": -4.1, "upper_mark_eV": -1.6}}, "states_at_the_fermi_level_per_eV_per_atom": 0.51, "mean_states_per_eV_per_atom_in_ranges_from_the_fermi_level": {"−1.5 to 0 eV": 1.45, "−0.3 to 0 eV": 0.83, "0 to 0.3 eV": 0.53, "0 to 1.5 eV": 1.08}, "shares_at_the_fermi_level_percent": {"V 3d": 59, "Ti 3d": 26, "Ru 4d": 4, "the rest": 11}, "states_at_the_fermi_level_per_eV_per_atom_of_its_element": {"Ti 3d": 0.4, "V 3d": 0.6, "Ru 4d": 0.12}}, "structure": {"cell": {"a": 5.082, "c": 7.918}, "sites": [["Ti", "4f", "1/3", "2/3", 0.0609], ["V", "6h", 0.8285, 0.657, 0.25], ["Ru", "2a", 0, 0, 0]], "relaxed_in": "r²SCAN", "starting_structure": "a guess, made by putting other elements into another crystal's structure, and relaxing or resizing it with learned potentials"}, "ground_state": {"method": "r²SCAN", "program": "our DFT code", "energy_above_hull_meV_per_atom": 32, "magnetic_order": "none"}, "notes_on_the_results": {"notes": ["Within 1.5 eV of the Fermi level the density of states, per eV and atom and averaged over about 0.1 eV, is highest (2.21) at −0.70 eV. It stays above half of that from −1.58 to −0.23 eV, which reaches beyond those 1.5 eV. Within 1.5 eV of the Fermi level it is lowest (0.50) at +0.05 eV."]}, "run_times": {"this_property": ["Our DFT code, r²SCAN single point with density of states (12 atoms, 320 k-points, 2,025-point k-mesh for the density of states): 15 s on 16 vCPUs (AMD EPYC)."]}}